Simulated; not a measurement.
{"series": "OH replaced by X (3.4 per nm²), on a rearranged form of amorphous InGaZnO₄ with OH", "what_changes": "the halogen X", "about": "These values are gathered from the members' own records, and the series may have further members that aren't given here. A pair of members is compared in the methods that have both. The methods disagree on it if two put it in opposite orders, each by more than any stated margin, and it's otherwise too close to tell if one is within that margin. Signs are counted likewise. A percentage is null where the mean size is within the margin. Agreement between methods doesn't show that they're right.", "quantities": [{"quantity": "the mean energy of OH(surface) + HX(g) → X(surface) + H₂O(g), in eV", "methods_and_checks": ["r²SCAN+rVV10, on the lowest structures that a search on learned potentials and DFT's relaxations found. A mean or a change counts from the starting surface. RPBE, rev-vdW-DF2 and HSE06 are single points on the r²SCAN+rVV10 structures and lattice, and of those only rev-vdW-DF2 has dispersion. The cell keeps the untreated lattice, so a modified layer can be strained. Energies have no zero-point, thermal or spin–orbit terms, and none is a barrier. These values haven't been checked against measurements. The starting surface is a rearranged form, which a search with nothing added found below the surface as it was first made."], "members": [{"member": "F", "note": "The added atoms lie on the surface, and break none of its back bonds.", "r²SCAN+rVV10": -0.24, "RPBE": -0.34, "rev-vdW-DF2": -0.22, "HSE06": -0.28}, {"member": "Cl", "note": "Back bonds broken in the cell, besides those of the atoms that were exchanged: 4. Added atoms that lie beneath a neighbour: 0. New bonds among the surface's own atoms: 2 Ga–O, 2 In–O and 1 Zn–O. These changes count from the rearranged start. Of the back bonds of the surface as it was first made it breaks fewer (none), so some may only undo that rearrangement. A structure with no broken back bond, and no added atom beneath a neighbour, is within 0.01 eV for each added atom, which is too near to rank.", "r²SCAN+rVV10": -0.66, "RPBE": -0.65, "rev-vdW-DF2": -0.62, "HSE06": -0.7}, {"member": "Br", "note": "Back bonds broken in the cell, besides those of the atoms that were exchanged: 4. Added atoms that lie beneath a neighbour: 0. New bonds among the surface's own atoms: 2 Ga–O, 2 In–O and 1 Zn–O. These changes count from the rearranged start. Of the back bonds of the surface as it was first made it breaks fewer (none), so some may only undo that rearrangement. A structure with no broken back bond, and no added atom beneath a neighbour, is within 0.01 eV for each added atom, which is too near to rank.", "r²SCAN+rVV10": -0.82, "RPBE": -0.75, "rev-vdW-DF2": -0.76, "HSE06": -0.83}], "agreement": {"margin": 0.03, "all methods": {"on_each_member's_sign": {"agree": 3, "disagree": 0}, "on_each_pair's_order": {"agree": 3, "disagree": 0}}, "RPBE against r²SCAN+rVV10": {"on_each_member's_sign": {"agree": 3, "disagree": 0}, "on_each_pair's_order": {"agree": 3, "disagree": 0}, "mean_difference": -0.00667, "mean_absolute_difference_as_percent_of_the_mean_size": 10.5, "mean_absolute_difference_in_changes_between_members_as_percent_of_their_mean_size": 29.3}, "rev-vdW-DF2 against r²SCAN+rVV10": {"on_each_member's_sign": {"agree": 3, "disagree": 0}, "on_each_pair's_order": {"agree": 3, "disagree": 0}, "mean_difference": 0.04, "mean_absolute_difference_as_percent_of_the_mean_size": 7.0, "mean_absolute_difference_in_changes_between_members_as_percent_of_their_mean_size": 6.9}, "HSE06 against r²SCAN+rVV10": {"on_each_member's_sign": {"agree": 3, "disagree": 0}, "on_each_pair's_order": {"agree": 3, "disagree": 0}, "mean_difference": -0.03, "mean_absolute_difference_as_percent_of_the_mean_size": 5.2, "mean_absolute_difference_in_changes_between_members_as_percent_of_their_mean_size": 5.2}}}, {"quantity": "the rise of the vacuum level over the slab's inside, in eV", "methods_and_checks": [{"for": ["F"], "about": "r²SCAN+rVV10, on the lowest structures that a search on learned potentials and DFT's relaxations found. A mean or a change counts from the starting surface. RPBE, rev-vdW-DF2 and HSE06 are single points on the r²SCAN+rVV10 structures and lattice, and of those only rev-vdW-DF2 has dispersion. The cell keeps the untreated lattice, so a modified layer can be strained. Energies have no zero-point, thermal or spin–orbit terms, and none is a barrier. These values haven't been checked against measurements. The starting surface is a rearranged form, which a search with nothing added found below the surface as it was first made."}, {"for": ["Cl", "Br"], "about": "r²SCAN+rVV10, on the lowest structures that a search on learned potentials and DFT's relaxations found. A mean or a change counts from the starting surface. RPBE, rev-vdW-DF2 and HSE06 are single points on the r²SCAN+rVV10 structures and lattice, and of those only rev-vdW-DF2 has dispersion. The cell keeps the untreated lattice, so a modified layer can be strained. Energies have no zero-point, thermal or spin–orbit terms, and none is a barrier. These values haven't been checked against measurements. The starting surface is a rearranged form, which a search with nothing added found below the surface as it was first made. A rebuilt layer's shift of levels depends on the structure that its search ended in, which all the methods share. In 76 such layers a second search moved it by a mean 22% (0.24 eV) in r²SCAN+rVV10, and by up to 2 eV, with a change of sign. It moved 78 plain overlayers' shifts by a mean 4%, and seven of those by 0.05 to 0.5 eV."}], "members": [{"member": "F", "r²SCAN+rVV10": 0.94, "RPBE": 0.91, "rev-vdW-DF2": 0.93, "HSE06": 0.96}, {"member": "Cl", "r²SCAN+rVV10": 0.76, "RPBE": 0.77, "rev-vdW-DF2": 0.73, "HSE06": 0.76}, {"member": "Br", "r²SCAN+rVV10": 0.71, "RPBE": 0.71, "rev-vdW-DF2": 0.66, "HSE06": 0.71}], "agreement": {"margin": 0.03, "all methods": {"on_each_member's_sign": {"agree": 3, "disagree": 0}, "on_each_pair's_order": {"agree": 3, "disagree": 0}}, "RPBE against r²SCAN+rVV10": {"on_each_member's_sign": {"agree": 3, "disagree": 0}, "on_each_pair's_order": {"agree": 3, "disagree": 0}, "mean_difference": -0.00667, "mean_absolute_difference_as_percent_of_the_mean_size": 1.7, "mean_absolute_difference_in_changes_between_members_as_percent_of_their_mean_size": 17.4}, "rev-vdW-DF2 against r²SCAN+rVV10": {"on_each_member's_sign": {"agree": 3, "disagree": 0}, "on_each_pair's_order": {"agree": 3, "disagree": 0}, "mean_difference": -0.03, "mean_absolute_difference_as_percent_of_the_mean_size": 3.7, "mean_absolute_difference_in_changes_between_members_as_percent_of_their_mean_size": 17.4}, "HSE06 against r²SCAN+rVV10": {"on_each_member's_sign": {"agree": 3, "disagree": 0}, "on_each_pair's_order": {"agree": 3, "disagree": 0}, "mean_difference": 0.00667, "mean_absolute_difference_as_percent_of_the_mean_size": 0.8, "mean_absolute_difference_in_changes_between_members_as_percent_of_their_mean_size": 8.7}}}, {"quantity": "the energy to take off GaX₃(g), in eV", "methods_and_checks": ["r²SCAN+rVV10. Each value is one local removal from the lowest structure that a search found, with ligands from within 5 Å. What stays behind was only relaxed, so a value is an upper bound, and can jump by several eV between members with the atom that was within reach and how well its hole heals. All the methods share those structures, so their agreement doesn't make such a jump a trend in etching. None has been checked against a measurement. RPBE, rev-vdW-DF2 and HSE06 are single points on the r²SCAN+rVV10 structures and lattice, and of those only rev-vdW-DF2 has dispersion. The cell keeps the untreated lattice, so a modified layer can be strained. Energies have no zero-point, thermal or spin–orbit terms, and none is a barrier."], "members": [{"member": "F", "note": "Bonds cut: 3 Ga–O, 1 Ga–F and 2 In–F. It had 1 of its 3 ligands, and took 2 from other atoms. With the rest in its lowest known form it would be 4.88 eV in r²SCAN+rVV10.", "r²SCAN+rVV10": 6.82, "RPBE": 4.38, "rev-vdW-DF2": 5.83, "HSE06": 5.82}, {"member": "Cl", "note": "Bonds cut: 3 Ga–O, 1 Ga–Cl and 2 Zn–Cl. It had 1 of its 3 ligands, and took 2 from other atoms.", "r²SCAN+rVV10": 5.47, "RPBE": 3.82, "rev-vdW-DF2": 4.88, "HSE06": 4.81}, {"member": "Br", "note": "Bonds cut: 3 Ga–O, 2 Zn–Br and 1 Ga–Br. It had 1 of its 3 ligands, and took 2 from other atoms.", "r²SCAN+rVV10": 5.48, "RPBE": 3.64, "rev-vdW-DF2": 4.86, "HSE06": 4.71}], "agreement": {"margin": 0.03, "all methods": {"on_each_member's_sign": {"agree": 3, "disagree": 0}, "on_each_pair's_order": {"agree": 2, "disagree": 0, "too_close_to_tell": 1}}, "RPBE against r²SCAN+rVV10": {"on_each_member's_sign": {"agree": 3, "disagree": 0}, "on_each_pair's_order": {"agree": 2, "disagree": 0, "too_close_to_tell": 1}, "mean_difference": -1.98, "mean_absolute_difference_as_percent_of_the_mean_size": 33.4, "mean_absolute_difference_in_changes_between_members_as_percent_of_their_mean_size": 58.5}, "rev-vdW-DF2 against r²SCAN+rVV10": {"on_each_member's_sign": {"agree": 3, "disagree": 0}, "on_each_pair's_order": {"agree": 2, "disagree": 0, "too_close_to_tell": 1}, "mean_difference": -0.733, "mean_absolute_difference_as_percent_of_the_mean_size": 12.4, "mean_absolute_difference_in_changes_between_members_as_percent_of_their_mean_size": 29.6}, "HSE06 against r²SCAN+rVV10": {"on_each_member's_sign": {"agree": 3, "disagree": 0}, "on_each_pair's_order": {"agree": 2, "disagree": 0, "too_close_to_tell": 1}, "mean_difference": -0.81, "mean_absolute_difference_as_percent_of_the_mean_size": 13.7, "mean_absolute_difference_in_changes_between_members_as_percent_of_their_mean_size": 25.2}}}, {"quantity": "the energy to take off ZnX₂(g), in eV", "methods_and_checks": ["r²SCAN+rVV10. Each value is one local removal from the lowest structure that a search found, with ligands from within 5 Å. What stays behind was only relaxed, so a value is an upper bound, and can jump by several eV between members with the atom that was within reach and how well its hole heals. All the methods share those structures, so their agreement doesn't make such a jump a trend in etching. None has been checked against a measurement. RPBE, rev-vdW-DF2 and HSE06 are single points on the r²SCAN+rVV10 structures and lattice, and of those only rev-vdW-DF2 has dispersion. The cell keeps the untreated lattice, so a modified layer can be strained. Energies have no zero-point, thermal or spin–orbit terms, and none is a barrier."], "members": [{"member": "F", "note": "Bonds cut: 3 Zn–O, 1 In–F and 1 Zn–F. It had 1 of its 2 ligands, and took 1 from other atoms.", "r²SCAN+rVV10": 4.2, "RPBE": 2.84, "rev-vdW-DF2": 3.58, "HSE06": 3.66}, {"member": "Cl", "note": "Bonds cut: 3 Zn–O, 1 In–Cl and 1 Zn–Cl. It had 1 of its 2 ligands, and took 1 from other atoms.", "r²SCAN+rVV10": 4.11, "RPBE": 2.44, "rev-vdW-DF2": 3.49, "HSE06": 3.31}, {"member": "Br", "note": "Bonds cut: 3 Zn–O, 1 Zn–Br and 1 In–Br. It had 1 of its 2 ligands, and took 1 from other atoms.", "r²SCAN+rVV10": 4.11, "RPBE": 2.31, "rev-vdW-DF2": 3.48, "HSE06": 3.22}], "agreement": {"margin": 0.03, "all methods": {"on_each_member's_sign": {"agree": 3, "disagree": 0}, "on_each_pair's_order": {"agree": 2, "disagree": 0, "too_close_to_tell": 1}}, "RPBE against r²SCAN+rVV10": {"on_each_member's_sign": {"agree": 3, "disagree": 0}, "on_each_pair's_order": {"agree": 2, "disagree": 0, "too_close_to_tell": 1}, "mean_difference": -1.61, "mean_absolute_difference_as_percent_of_the_mean_size": 38.9, "mean_absolute_difference_in_changes_between_members_as_percent_of_their_mean_size": 488.9}, "rev-vdW-DF2 against r²SCAN+rVV10": {"on_each_member's_sign": {"agree": 3, "disagree": 0}, "on_each_pair's_order": {"agree": 2, "disagree": 0, "too_close_to_tell": 1}, "mean_difference": -0.623, "mean_absolute_difference_as_percent_of_the_mean_size": 15.1, "mean_absolute_difference_in_changes_between_members_as_percent_of_their_mean_size": 11.1}, "HSE06 against r²SCAN+rVV10": {"on_each_member's_sign": {"agree": 3, "disagree": 0}, "on_each_pair's_order": {"agree": 2, "disagree": 0, "too_close_to_tell": 1}, "mean_difference": -0.743, "mean_absolute_difference_as_percent_of_the_mean_size": 18.0, "mean_absolute_difference_in_changes_between_members_as_percent_of_their_mean_size": 388.9}}}]}